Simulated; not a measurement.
{"film": "amorphous In–Ga–Zn oxide (In:Ga:Zn = 10:1:1)", "defect": "two H in an oxygen vacancy", "series": "Pairs of H in oxygen vacancies in amorphous In–Ga–Zn oxide (In:Ga:Zn = 10:1:1), from site to site", "method": "Plane-wave PAW DFT in our DFT code, at the one k-point (¼, ¼, ¼) and at the film's own fixed lattice. r²SCAN found the structures, with the middle of a smooth cutoff at 330 eV in the searches and then at 540 eV. HSE06, DD-PBE0 and HISS are single points at those structures, at 510 eV. DD-PBE0 has 1/ε∞ = 0.25 of exact exchange, by the film's calculated ε∞, and HISS is a double range-separated hybrid. An even number of electrons was relaxed without spin, and then tested for a lower magnetic state in r²SCAN, but in the hybrids only at saddles with a narrow gap. \"HSE06, relaxed\" is no single point, but has each structure converged again in HSE06. At each charge DFT relaxed starting structures about the site, and for a full shell that stayed there a learned potential proposed more. The lowest form at the site was taken, which needn't be the lowest in the cell. Where hops were searched, it then settled, step by step, into any lower minimum that it reaches with its electrons kept, either over less than 0.2 eV or, if that minimum is no hop away, by a way no higher than its lowest hop. Values are for the settled form unless they say otherwise. At charge 0 only forms with both H on metals were searched, and others may lie lower. At +2, which was searched less widely, the pair is H₂, or one H on metal with a hydroxyl near it. A hop moves an O or H by over 1.5 Å to another site, or changes what an H is bonded to. It keeps any trapped electrons at every minimum and saddle on its way, and in r²SCAN has a barrier back of at least 0.15 eV. Its barrier is r²SCAN's highest saddle over the start, with no zero-point energy or correction for images. Where it has several, those within 0.1 eV of that one were tested too, and some lower ones, as where its prefactor is large. Its rate adds the waiting time over any of them that lengthens the wait by a quarter or more in some method. An untested one may still be the slowest. A rate is along that one way, and counts no time in any minimum but the start. A hop's end may fall further. A single hop may be undone, so these aren't the activation energies of diffusion. Climbing-image nudged elastic bands (NEBs) ran towards the likeliest neighbouring minima. A saddle was sought at each hump, and any that converged was relaxed down both sides, until saddles, or NEBs with no hump, joined the two ends, or a few rounds had run. The lowest hops found are given, with each sort of end in turn. Rates are from harmonic transition-state theory with quantum modes and no thermal expansion, times Skodje and Truhlar's tunnelling factor for a parabolic barrier. A prefactor is one saddle's rate divided by exp(−barrier/kT), so it includes the zero-point energy, which the barrier leaves out. Every method's rate has r²SCAN's prefactor, in which any other mode within 15 cm⁻¹ of zero counts as 15. The modes are the whole cell's, at the lower cutoff. Structures and charges are r²SCAN's. In, Ga and Zn count as bonded to O within 2.65, 2.35 and 2.5 Å, and to H within 2.45, 2.2 and 2.25. A bond to O is broken or made if it passes that by 0.15 Å on both sides. Coordinates are in Å from the O, the vacant site, the H or the middle of two H.", "film's_making": "The film is modelled by 7 cubic, periodic and stoichiometric cells of 177 atoms, with no surface and no hydrogen of their own. A learned potential cooled each from a melt, at 30 K/ps from 1,900 to 700 K, at no pressure. Most compositions were cooled more slowly, but those like this one then tend to crystallise. 1 more of this film's cells was dropped for beginning to crystallise. r²SCAN relaxed the cells to zero pressure, though a cube keeps a shear stress of about 1 GPa, and aged them: it put a vacancy (neutral, and +2) or a proton at each O, or a hydride beside each metal atom, relaxed, undid that and relaxed again, and kept any form that was over 0.04 eV lower with no O–O or metal–metal bond. A wider search can still find lower ones. A sputtered or ALD film isn't made so, and its structure may differ.", "known_errors": "At 34 sites r²SCAN's search was repeated with twice the effort and another seed. Of their 50 lowest barriers, 37 stayed within 0.05 eV. The rest moved by a median of 24%, and three several-fold, mostly as the defect began in another form. At the full cutoff and with opposite finite differences, 12 hops' r²SCAN prefactors moved by 0.08 of a decade (root mean square; 20%), but the harmonic approximation itself wasn't tested. Converged again in cells eight times as large, in r²SCAN at the lower cutoff, 61 barriers moved by 0.10 eV (root mean square; 12% of their mean), and most where the defect rearranges the film widely. Nine more had saddles whose filled level lay over r²SCAN's conduction edge or within 0.3 eV of it, and at least four of those ionised. Even with their electrons kept at the defect, the nine fell by 25% on average (17% in HSE06 at those structures), and two by over 75%. At the same structures, 31 r²SCAN barriers differed in VASP by 0.05 eV (root mean square; 6%). Against the RPA at the same structures, 36 barriers of defects with H were on average 12% lower in r²SCAN, and 7 to 8% in HSE06 and DD-PBE0, while HISS's scattered by 12%. For 24 of bare vacancies, the root mean square difference was 5% in HSE06 and DD-PBE0, 10% in r²SCAN and 14% in HISS.", "lab_check": "We found no measured barrier or rate that is known to be this defect's, so these values are unchecked. Models of films' anneals and transistors' drift that were built on like calculations have missed their tests against measurements.", "cell": {"atoms": "In60 Ga6 Zn6 O105", "side_Å": 13.43, "film's_density_g/cm³": 6.57}, "site": "cell 7, site 116 (In3Ga), an O that was chosen at random, apart from its cell's others", "charges": [{"charge": "0", "start": {"vacant_O_site_in_the_perfect_film": {"its_metals_(and_how_many_O_each_has)": "Ga at 1.86 Å (5 O), In at 2.18 Å (5 O), In at 2.24 Å (6 O), In at 2.28 Å (5 O)", "Bader_charge_e": -1.32, "electron's_potential_energy_over_the_mean_at_O_eV": -0.59}, "hydrogen_is": "two H on metals", "hydrogen": [{"nearest_O_Å": 2.694, "its_metals": "In at 1.73 Å (4 O)", "other_H_Å": 2.654, "Bader_charge_e": -0.35}, {"nearest_O_Å": 2.617, "its_metals": "Ga at 1.62 Å (4 O), In at 2.17 Å (5 O)", "other_H_Å": 2.654, "Bader_charge_e": -0.5}]}, "search": "61 relaxations at neighbouring places, 15 NEBs and 20 saddles", "ionising": "It can give electrons to the conduction band, as it becomes one H on metal and a hydroxyl. In r²SCAN the lowest such way found has its top 2.40 eV over the start. That is only an upper bound, and has no rate, since the band lies well over its true edge at this k-point.", "hops": "None with a converged saddle and its electrons trapped all the way was found within about 3.5 eV, which doesn't show that there is none."}], "note_on_the_runs": "A run of rough relaxations has up to four, with the time of all and the steps of the longest.", "run_times": ["rough r²SCAN relaxations of a search, in our DFT code, 8 runs (178 atoms): 331 to 693 s each on 8 vCPUs (AMD EPYC).", "rough r²SCAN bands, with their saddles and descents, in our DFT code, 15 runs (178 atoms): 292 to 2,883 s each on 8 vCPUs (AMD EPYC, Intel Xeon).", "rough r²SCAN relaxations of a search, in our DFT code, 8 runs (178 atoms): 388 to 3,029 s each on 4 vCPUs (AMD EPYC, Intel Xeon).", "r²SCAN saddle search and single point, in our DFT code (178 atoms): 261 s on 8 vCPUs (AMD EPYC)."]}